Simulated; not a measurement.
{"property": "energy of slip along a plane", "host": "ZnTe", "host_structure": "zinc-blende", "slip": "slip by 1/6[1 1 -2] on (1 1 1), in the glide set", "condition": "−2% of biaxial strain", "series": ["The slip by 1/6[1 1 -2] on (1 1 1), in the glide set in zinc-blende ZnTe, by biaxial strain"], "definition": "It's the generalised stacking-fault energy: the excess over the perfect crystal, for each unit of area, as the crystal above a plane slips on that below. Its highest value is the unstable fault energy, and isn't a dislocation's Peierls barrier. On the straight path the atoms and the cell relax only along the normal. No atom relaxes along the vector, and the plane keeps its smallest cell, so a lower route may exist. The strain lies in the fault's plane, and the crystal is free along the normal.", "method": "r²SCAN, with plane waves and PAW, in a leaning periodic cell of 12 atoms with no vacuum, and one slip plane in its 21 Å. The learned potential PET-MAD mapped 99 shifts, up to 0.9 Å to either side of the straight path, in the unstrained neutral crystal. It found no route over 4% lower, and r²SCAN's top fell by under 2% when it was shaken and freed sideways. The plane waves faded out smoothly about a cutoff of 360 eV, with Gaussian smearing of 0.05 eV, and energies are taken to zero width. It was relaxed on 6×6×1 k-points, and its energy is on 11×11×1. The DFT code's search for lower electronic states ran on each final structure, and included magnetic ones. HSE06, PBEsol and LDA repeated the highest points and the end as single points on r²SCAN's structures, at 300, 300 and 300 eV. The structures were scaled by 0.992 for PBEsol and 0.981 for LDA, which brings the pure host to that functional's own volume. HSE06 took the coarser mesh, and its energies add r²SCAN's change from that to the finer one. There is no spin–orbit coupling, and no vibration or temperature. Neighbours are listed out to 3.23 Å, or to 1.22 times the nearest one's distance if that is more.", "known_errors": "The energy of slip hasn't been checked against measurements. Cells half as long again moved six curves' tops by 0.3% on average. A search on a wider grid, with about four times the points, found no lower unbroken path for any of 20 curves drawn at random. The effect of strain or of carriers hasn't been checked against measurements.", "geometry_r2SCAN": {"vector_in_the_printed_cells_ang": [2.118, 1.223, 0.0], "its_length_ang": 2.446, "gap_between_the_atomic_planes_ang": 0.931}, "straight_path": {"highest_energy_mJ_per_m2": {"r2SCAN": 674, "HSE06": 667, "PBEsol": 715, "LDA": 776}, "its_share_of_the_vector": 0.5, "steepest_slope_r2SCAN_GPa": 9.42, "curve_r2SCAN": {"share_of_the_vector": [0.1, 0.2, 0.3, 0.4, 0.5, 0.6, 0.7, 0.8, 0.9, 1.0], "energy_mJ_per_m2": [126, 350, 533, 640, 674, 641, 537, 358, 138], "restoring_stress_GPa": [8.56, 8.86, 5.95, 2.82, 0.03, -2.74, -5.82, -8.68, -8.38, 0.0], "expansion_along_the_normal_ang": [0.05, 0.14, 0.23, 0.28, 0.3, 0.28, 0.23, 0.15, 0.07, 0.02], "gap_on_the_mesh_eV": [2.18, 1.86, 1.65, 1.51, 1.43, 1.44, 1.54, 1.74, 2.03, 2.25], "shortest_distance_across_the_plane_ang": ["Te–Zn 2.54", "Te–Zn 2.50", "Te–Zn 2.49", "Te–Zn 2.49", "Te–Zn 2.49", "Te–Zn 2.49", "Te–Zn 2.49", "Te–Zn 2.50", "Te–Zn 2.54", "Te–Zn 2.62"]}, "at_the_highest_point_r2SCAN": {"on_the_coarser_mesh_mJ_per_m2": 673, "nearest_inequivalent_atoms": [{"element": "Te", "height_ang": -4.2, "neighbours_ang": "3 Zn at 2.618, 1 Zn at 2.628", "bader_charge_e": -0.59}, {"element": "Zn", "height_ang": -3.27, "neighbours_ang": "4 Te at 2.618", "bader_charge_e": 0.62}, {"element": "Te", "height_ang": -0.65, "neighbours_ang": "2 Zn at 2.486, 1 Zn at 2.618", "bader_charge_e": -0.63}, {"element": "Zn", "height_ang": 0.65, "neighbours_ang": "2 Te at 2.486, 1 Te at 2.596", "bader_charge_e": 0.6}, {"element": "Te", "height_ang": 3.25, "neighbours_ang": "1 Zn at 2.596, 3 Zn at 2.621", "bader_charge_e": -0.59}, {"element": "Zn", "height_ang": 4.19, "neighbours_ang": "3 Te at 2.621, 1 Te at 2.629", "bader_charge_e": 0.6}], "cell_ang": [[4.237, 0.0, 0.0], [2.118, 3.669, 0.0], [1.059, 0.612, 21.729]], "atoms_ang": ["Zn 2.118 1.223 0.412", "Te 2.118 1.223 3.040", "Zn 4.237 2.446 3.982", "Te 4.237 2.446 6.611", "Zn 6.355 3.669 7.544", "Te 6.355 3.669 10.162", "Zn 3.178 1.835 11.462", "Te 3.178 1.835 14.058", "Zn 5.296 3.058 14.999", "Te 5.296 3.058 17.628", "Zn 1.059 0.612 18.570", "Te 1.059 0.612 21.198"]}}, "perfect_crystal_r2SCAN": {"space_group": "F-43m (216)", "unstrained_cell_to_which_the_indices_refer": {"a_ang": 6.114, "b_ang": 6.114, "c_ang": 6.114, "alpha": 90.0, "beta": 90.0, "gamma": 90.0}, "bulk_modulus_at_fixed_shape_and_sites_GPa": 50, "unstrained_gap_eV": 1.8, "stress_xx_yy_zz_GPa_tension_positive": [-2.3, -2.3, 0.0], "atoms": [{"element": "Zn", "neighbours_ang": "3 Te at 2.618, 1 Te at 2.641", "bader_charge_e": 0.6}, {"element": "Te", "neighbours_ang": "3 Zn at 2.618, 1 Zn at 2.641", "bader_charge_e": -0.6}]}, "run_times": ["r²SCAN relaxation of the perfect crystal, in the DFT code (2 atoms): 9 s on 8 vCPUs (AMD EPYC).", "a search of paths of slip on the learned potential PET-MAD (8 atoms): 20 s on 16 vCPUs (AMD EPYC).", "r²SCAN single points of the perfect crystal, in the DFT code (12 atoms): 86 s on 8 vCPUs (Intel Xeon).", "r²SCAN relaxations and single points along a slip, in the DFT code, 2 runs (12 atoms): 46 to 339 s each on 16 vCPUs (AMD EPYC 9755, Intel Xeon 6975P-C).", "HSE06 single points on r²SCAN's structures, in the DFT code (12 atoms): 225 s on 16 vCPUs (Intel Xeon).", "PBEsol search for the perfect crystal's volume, in the DFT code (2 atoms): 5 s on 8 vCPUs (AMD EPYC).", "PBEsol single points on r²SCAN's structures, in the DFT code (12 atoms): 20 s on 16 vCPUs (AMD EPYC).", "LDA search for the perfect crystal's volume, in the DFT code (2 atoms): 3 s on 8 vCPUs (AMD EPYC).", "LDA single points on r²SCAN's structures, in the DFT code (12 atoms): 22 s on 16 vCPUs (AMD EPYC)."]}